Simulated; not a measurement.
{"formula": "Cs6PbS4", "space_group": "P6_3mc", "property": "phonon spectrum", "method": {"name": "harmonic phonons by finite displacements in r²SCAN+rVV10", "program": "The DFT code for the forces and phonopy 4.13 for the interpolation, with our own scripts for the force constants and sums", "known_error": "In our tests of r²SCAN on insulators without moments, the highest optical frequency at Γ, without any longitudinal shift, was typically 1.3% from the measured one (91 crystals) and the entropy at 298 K 1.2% (62), with nine in ten within about 6 and 4%, but one soft polar mode was 30% too low."}, "notes": ["The force constants are from frozen waves at 4 distinct wavevectors, on a superlattice that is at least 15 Å across.", "The LO–TO splitting is from Born charges and ε∞ found by perturbation theory with r²SCAN.", "The optical frequencies at Γ are without the shift of the longitudinal modes.", "The sums over the modes are given whether or not the crystal survives to each temperature, and leave out anharmonicity and thermal expansion.", "An instability between the calculated wavevectors could be missed, as could a weak one to a uniform strain.", "The Debye temperature is that of a Debye spectrum with the same mean frequency, and can lie far from the usual one, which rests on the sound waves.", "The dispersion's lines are in the reciprocal axes of the conventional cell, and run from Γ up to the wave that doubles the primitive cell. A point with * is interpolated, which is least sure for the lowest branches, and can make a real mode imaginary. At ζ = 0 the longitudinal modes have their shift for that direction.", "The vibrations are calculated without spin–orbit coupling, which can shift them with such heavy atoms."], "caution": "The crystal's structure or ground state is in some doubt; see the notes after the results.", "structure": {"cell": {"a": 11.214, "c": 7.949}, "sites": [["Cs", "6c", 0.1477, 0.8523, 0], ["Cs", "6c", 0.4731, 0.5269, 0.3039], ["Pb", "2b", "1/3", "2/3", 0.6754], ["S", "2b", "1/3", "2/3", 0.0205], ["S", "6c", 0.1898, 0.8102, 0.5804]], "relaxed_in": "r²SCAN+rVV10", "starting_structure": "a guess, made by putting other elements into another crystal's structure, and relaxing or resizing it with learned potentials"}, "values": {"has_imaginary_modes": false, "highest_frequency_cm-1": 242, "optical_frequencies_at_gamma_cm-1": [30, 30, 38, 38, 38, 38, 38, 43, 43, 45, 45, 46, 46, 48, 48, 49, 49, 51, 51, 52, 52, 56, 58, 59, 60, 62, 62, 62, 63, 63, 63, 70, 70, 73, 77, 81, 81, 81, 81, 112, 112, 123, 123, 123, 126, 126, 130, 130, 135, 136, 140, 140, 142, 145, 145, 172, 172, 173, 173, 184, 184, 233, 233], "highest_longitudinal_frequency_at_gamma_cm-1": 242, "frequencies_at_zone_boundary_cm-1": {"M": [17, 19, 22, 27, 30, 35, 35, 36, 40, 40, 40, 42, 43, 44, 44, 46, 47, 48, 50, 51, 54, 54, 55, 56, 56, 57, 59, 59, 60, 61, 63, 64, 64, 67, 69, 71, 73, 74, 77, 80, 83, 85, 116, 117, 119, 121, 123, 124, 125, 125, 134, 136, 136, 140, 144, 144, 146, 152, 156, 174, 184, 186, 192, 214, 233, 233], "A": [18, 18, 18, 18, 32, 32, 33, 33, 33, 33, 39, 39, 39, 39, 43, 43, 47, 47, 50, 50, 50, 50, 51, 51, 55, 55, 55, 55, 58, 58, 60, 60, 67, 67, 67, 67, 76, 76, 85, 85, 85, 85, 117, 117, 117, 117, 128, 128, 128, 128, 134, 134, 138, 138, 154, 154, 154, 154, 165, 165, 165, 165, 205, 205, 240, 240], "L": [21, 21, 21, 21, 25, 25, 32, 32, 36, 36, 36, 36, 42, 42, 43, 43, 44, 44, 50, 50, 51, 51, 55, 55, 56, 56, 58, 58, 60, 60, 63, 63, 68, 68, 69, 69, 73, 73, 78, 78, 83, 83, 117, 117, 118, 118, 124, 124, 127, 127, 131, 131, 140, 140, 145, 145, 156, 156, 172, 172, 181, 181, 198, 198, 240, 240]}, "dispersion_cm-1": {"(ζ, 0, 0)": {"ζ = 0": [0, 0, 0, 30, 30, 38, 38, 38, 38, 38, 43, 43, 45, 45, 45, 46, 48, 48, 49, 49, 51, 51, 51, 52, 56, 58, 59, 60, 62, 62, 63, 63, 63, 65, 70, 71, 73, 77, 81, 81, 81, 82, 112, 113, 123, 123, 123, 126, 126, 130, 130, 135, 136, 140, 140, 142, 145, 156, 172, 173, 173, 184, 184, 219, 233, 233], "ζ = 1/4*": [10, 12, 23, 26, 32, 33, 36, 37, 38, 40, 41, 41, 43, 46, 46, 46, 47, 49, 50, 51, 51, 53, 53, 53, 56, 57, 59, 60, 61, 62, 64, 64, 66, 67, 69, 70, 72, 75, 78, 79, 84, 84, 113, 115, 122, 122, 123, 125, 126, 127, 131, 136, 137, 138, 141, 141, 148, 154, 162, 173, 182, 184, 188, 216, 233, 233], "ζ = 1/2": [17, 19, 22, 27, 30, 35, 35, 36, 40, 40, 40, 42, 43, 44, 44, 46, 47, 48, 50, 51, 54, 54, 55, 56, 56, 57, 59, 59, 60, 61, 63, 64, 64, 67, 69, 71, 73, 74, 77, 80, 83, 85, 116, 117, 119, 121, 123, 124, 125, 125, 134, 136, 136, 140, 144, 144, 146, 152, 156, 174, 184, 186, 192, 214, 233, 233]}, "(ζ, ζ, 0)": {"ζ = 0": [0, 0, 0, 30, 30, 38, 38, 38, 38, 38, 43, 43, 45, 45, 45, 46, 48, 48, 49, 49, 51, 51, 51, 52, 56, 58, 59, 60, 62, 62, 63, 63, 63, 65, 70, 71, 73, 77, 81, 81, 81, 82, 112, 113, 123, 123, 123, 126, 126, 130, 130, 135, 136, 140, 140, 142, 145, 156, 172, 173, 173, 184, 184, 219, 233, 233], "ζ = 1/3*": [20, 20, 23, 24, 24, 35, 37, 38, 39, 39, 41, 41, 43, 43, 47, 47, 48, 48, 49, 53, 53, 55, 55, 56, 57, 57, 59, 59, 61, 61, 61, 62, 65, 66, 67, 67, 72, 76, 79, 79, 84, 84, 119, 119, 119, 120, 122, 122, 125, 131, 132, 132, 136, 141, 141, 146, 146, 151, 162, 176, 176, 191, 191, 214, 233, 233], "ζ = 1/2": [17, 19, 22, 27, 30, 35, 35, 36, 40, 40, 40, 42, 43, 44, 44, 46, 47, 48, 50, 51, 54, 54, 55, 56, 56, 57, 59, 59, 60, 61, 63, 64, 64, 67, 69, 71, 73, 74, 77, 80, 83, 85, 116, 117, 119, 121, 123, 124, 125, 125, 134, 136, 136, 140, 144, 144, 146, 152, 156, 174, 184, 186, 192, 214, 233, 233]}, "(0, 0, ζ)": {"ζ = 0": [0, 0, 0, 30, 30, 38, 38, 38, 38, 38, 43, 43, 45, 45, 45, 47, 48, 48, 49, 49, 51, 51, 51, 51, 56, 58, 59, 60, 62, 62, 62, 63, 63, 66, 70, 70, 73, 77, 81, 81, 81, 81, 112, 112, 123, 123, 126, 126, 130, 130, 135, 136, 140, 140, 140, 142, 145, 145, 172, 172, 173, 173, 184, 219, 233, 242], "ζ = 1/4*": [14, 14, 19, 28, 28, 32, 32, 34, 34, 34, 40, 40, 45, 45, 45, 46, 48, 49, 49, 49, 50, 50, 50, 52, 52, 55, 57, 59, 60, 60, 61, 65, 65, 69, 69, 69, 71, 76, 83, 83, 83, 83, 114, 114, 122, 122, 127, 127, 127, 127, 134, 136, 138, 141, 147, 147, 150, 150, 169, 169, 170, 170, 192, 214, 236, 242], "ζ = 1/2": [18, 18, 18, 18, 32, 32, 33, 33, 33, 33, 39, 39, 39, 39, 43, 43, 47, 47, 50, 50, 50, 50, 51, 51, 55, 55, 55, 55, 58, 58, 60, 60, 67, 67, 67, 67, 76, 76, 85, 85, 85, 85, 117, 117, 117, 117, 128, 128, 128, 128, 134, 134, 138, 138, 154, 154, 154, 154, 165, 165, 165, 165, 205, 205, 240, 240]}}, "density_of_states": {"bin_width_cm-1": 20, "percent_of_modes": [3, 14, 26, 17, 4, 4, 13, 7, 4, 3, 1, 2, 1]}, "mean_frequency_cm-1": 89, "mean_frequency_by_element_cm-1": {"Cs": 55, "Pb": 72, "S": 142}, "debye_temperature_of_the_mean_frequency_K": 170, "widest_gap_cm-1": 27, "branch_groups": [{"branches": 42, "range_cm-1": [0, 85], "kinetic_energy_percent": {"Cs": 82, "Pb": 12}}, {"branches": 22, "range_cm-1": [112, 219], "kinetic_energy_percent": {"S": 88}}, {"branches": 2, "range_cm-1": [233, 242], "kinetic_energy_percent": {"S": 96}}], "zero_point_energy_meV_per_atom": 16.5, "vibrational_free_energy_meV_per_atom": {"50 K": 14, "100 K": 3, "200 K": -33, "298 K": -80, "600 K": -271, "1000 K": -584}, "vibrational_entropy_J_per_K_mol_atoms": {"50 K": 13.1, "100 K": 26.0, "200 K": 41.8, "298 K": 51.4, "600 K": 68.7, "1000 K": 81.4}, "isochoric_heat_capacity_J_per_K_mol_atoms": {"50 K": 15.6, "100 K": 21.2, "200 K": 23.8, "298 K": 24.4, "600 K": 24.8, "1000 K": 24.9}, "isochoric_specific_heat_at_298_K_J_per_g_K": 0.237, "mean_on_site_force_constant_N_per_m": {"Cs": 29, "Pb": 90, "S": 43}, "rms_displacement_along_one_axis_at_298_K_Å": {"Cs": 0.188, "Pb": 0.147, "S": 0.183}, "rms_displacement_along_one_axis_at_0_K_Å": {"Cs": 0.053, "Pb": 0.04, "S": 0.069}, "rms_displacement_by_axis_at_298_K_Å": {"Cs": {"c": 0.204, "perpendicular to c": 0.18}, "Pb": {"c": 0.167, "perpendicular to c": 0.137}, "S": {"c": 0.198, "perpendicular to c": 0.175}}}, "ground_state": {"method": "r²SCAN+rVV10", "program": "dft", "energy_above_hull_meV_per_atom": 0, "magnetic_order": "none"}, "notes_on_the_results": {"notes": ["The zone's boundary is listed only where a wave doubles the cell. The softest mode there has 66% of its kinetic energy on Cs, 23% on Pb and 11% on S, and moves the atoms mostly perpendicular to c.", "The remaining notes are on the crystal's structure and ground state.", "Spin–orbit coupling narrows the gap in r²SCAN+rVV10 little, if at all. In our tests on such compounds of Pb, Bi or Po, that gap was typically 20 to 30% narrower than HSE06's, which may itself be too wide."]}, "run_times": {"this_property": ["r²SCAN+rVV10 single point (22 atoms, 48 k-points): 35 s on 4 vCPUs (AMD EPYC).", "r²SCAN+rVV10 single point, 62 runs: from 14 s (22 atoms, 48 k-points) to 1.9 min (44 atoms, 24 k-points) on 16 vCPUs, summing to 47 min.", "r²SCAN DFPT permittivity and Born charges with their ground state (22 atoms, 36 k-points, further k-points of its own for the field's response): 44 s on 16 vCPUs (Intel Xeon).", "phonopy, phonon spectrum and thermal properties from given force constants (22 atoms): 3 s on 4 vCPUs (AMD EPYC).", "phonopy, phonon density of states from given force constants (22 atoms): 2 s on 4 vCPUs (AMD EPYC).", "phonopy, phonon dispersion from given force constants (22 atoms): 2 s on 4 vCPUs (AMD EPYC).", "Together these used 13 vCPU-hours."]}}